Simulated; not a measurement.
{"formula": "PtGa8O8", "space_group": "Fm-3m", "property": "Bader charges", "method": {"name": "r²SCAN, with Bader's analysis of the density", "program": "our DFT code", "known_error": "In our tests on over 100 crystals, our DFT code's and VASP's mean charges of an element differed by 0.01 e in the median, and by about 0.3 e at most, in perchlorates, where our DFT code's match a calculation with all the electrons."}, "notes": ["Sites are numbered by element in the order of the structure's list, and are given only where an element's atoms differ by 0.05 e or more.", "A Bader charge is not an oxidation state: in a salt it's usually smaller, and in an alloy it also counts how the atoms share the space.", "Our own script averages the atoms' charges, and gives any maximum of the density on a bond between two like atoms of a non-metal or metalloid to those atoms.", "The values leave out spin–orbit coupling.", "The remaining notes are on the crystal's structure and ground state.", "In our tests on compounds of Rh, Ir, Pd, Pt or Au with oxygen or a halogen, the gap in r²SCAN was typically 30 to 50% narrower than HSE06's, which may itself be too wide.", "With spin–orbit coupling a gap in r²SCAN is usually too narrow, so it needn't be nearer the real one than the gap without."], "values": {"mean_charges_e": {"Pt": -1.47, "Ga": 1.52, "O": -1.33}, "charges_of_unlike_sites_e": {"Ga1": 1.93, "Ga2": 1.38}, "mean_basin_volumes_Å3": {"Pt": 25.1, "Ga": 10.5, "O": 12.3}}, "structure": {"cell": {"a": 9.405}, "sites": [["Pt", "4a", 0, 0, 0], ["Ga", "8c", 0.25, 0.25, 0.25], ["Ga", "24e", 0.2573, 0, 0], ["O", "32f", 0.364, 0.364, 0.364]], "relaxed_in": "r²SCAN", "starting_structure": "a guess, made by putting other elements into another crystal's structure, and relaxing or resizing it with learned potentials"}, "ground_state": {"method": "r²SCAN", "program": "our DFT code", "energy_above_hull_meV_per_atom": 1, "magnetic_order": "none"}, "run_times": {"this_property": ["Our DFT code, r²SCAN single point with Bader charges (17 atoms, 6×6×6 k-mesh): 21 s on 4 vCPUs (AMD EPYC)."]}}